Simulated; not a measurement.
{"property": "how strain changes a point defect's energies", "host": "4H-SiC", "formula": "SiC", "defect": "Fe on a site of Si", "symbol": "Fe_Si", "method": "Plane-wave PAW DFT, in a supercell of 400 sites with one k-point at Γ, Gaussian smearing of 0.01 eV and no symmetry, at 0 K and without vibrations, dispersion or spin–orbit coupling. Each charge starts from its own lowest site, structure and spin, which a search of many sites, rebonded shapes and random moves had found in r²SCAN and HSE06, without strain. HSE06 relaxed the atoms to 0.005 eV/Å without strain, and to 0.01 at each strain of the series. DD-r²SCAN and r²SCAN each moved the atoms again, without strain. Each method has its own lattice and elastic constants, and its cutoff's middle is 390 eV in HSE06, 570 eV in DD-r²SCAN and 570 eV in r²SCAN. DD-r²SCAN is a dielectric-dependent global hybrid on r²SCAN, whose 15.1% of exact exchange is the inverse of r²SCAN's optical permittivity. G₀W₀ gives only the slope of the host's gap, on r²SCAN's orbitals and lattice and among 6×6×2 k-points. Each relaxed cell was searched for lower electronic states, with an open shell's net spin held. A strained one starts from the unstrained structure and magnetic order, so another form may come lower under strain. Dipoles come from the stress less the perfect supercell's, averaged over the defect's own symmetry. Charged formation energies have Kumagai and Oba's correction, with r²SCAN's static permittivity and its slope in the strain. Their dipoles take the band edge's own slope, in place of the program's estimated offset.", "known_error": "Against measurements, and as a share of their mean size, HSE06 missed the volumes of 12 dopants in Si, Ge, GaAs and diamond by 20% on average, the pressure shifts of 16 levels in Si, Ge, GaAs and InP by 19%, and the traceless dipoles of 6 defects in Si and diamond by 26%, with every clear sign right. Most of those levels' shifts are largely the band's own. No other host was checked, and so no oxide or nitride.", "definitions": "Strain and stress are positive in tension. The conventional cell's a lies along x and its b in the plane of x and y, and tensors are listed as xx, yy, zz, yz, xz and xy. The elastic dipole is minus the formation energy's slope in the strain, with the atoms' chemical potentials fixed. The relaxation volume is that energy's slope in the pressure, where 1 Å³ is 6.24 meV/GPa. It's the crystal's change of volume at a fixed number of sites. An atom's listed neighbours are only its nearest, and may leave out bonds that are over about a tenth longer. A charged defect's values depend on where its electrons go, and have the Fermi level tied to the valence band's top unless they name the conduction band. Where a strain splits either edge, dipoles and slopes take its mean, while the series takes the highest valence state and the lowest conduction one. Under biaxial strain the crystal is a film on the named plane with a free face, and under uniaxial stress a bar along the named direction with free sides, both by linear elasticity. Planes or directions that are alike in HSE06 are listed apart where another method tells them apart. They may be alike only by chance. Otherwise that method's state has less symmetry, or a slight distortion was averaged away in HSE06, and then which of them is singled out is arbitrary. Slopes are for the printed orientation under each equivalent plane or direction. The series takes at each sign the one that lowers the energy most, as if the defect could turn. Each charge is oriented and turned by itself, so the difference of two charges' printed slopes needn't be a level's. The values hold only for the printed form and its copies under the host's symmetry. Any form on an unlike site or along an unlike bond (basal instead of along c, or the reverse) wasn't strained, though it can lie close in energy and have slopes of the other sign.", "notes": ["At the charge +1: Another spin lay close in the search, so the spin is uncertain.", "By the search it can also take the charge -2 and +2, at which it wasn't strained.", "In DD-r²SCAN and r²SCAN the dipole of the charge 0 has other axes than in HSE06, so that state has turned or taken another distortion."], "host_crystal": {"space_group": "P6_3mc", "a_b_c_Å": {"HSE06": [3.073, 3.073, 10.056], "DD-r²SCAN": [3.069, 3.069, 10.048], "r²SCAN": [3.078, 3.078, 10.077]}, "volume_per_atom_Å3": {"HSE06": 10.28, "DD-r²SCAN": 10.25, "r²SCAN": 10.33}, "bulk_modulus_GPa": {"HSE06": 233, "DD-r²SCAN": 235, "r²SCAN": 227}, "elastic_constants_in_HSE06_GPa": {"C11": 528, "C12": 115, "C13": 58, "C33": 577, "C44": 171, "C66": 207}, "band_gap_eV": {"HSE06": 3.15, "DD-r²SCAN": 3.51, "r²SCAN": 2.61}, "gap_under_pressure_meV_per_GPa": {"HSE06": 2.4, "DD-r²SCAN": 3.0, "r²SCAN": 2.3, "G₀W₀": 4.4}, "dipole_to_add_per_unit_charge_for_the_conduction_band_in_HSE06_eV": [-2.6, -2.6, 6.7, 0.0, 0.0, 0.0]}, "states": [{"charge": 1, "net_spin_μB": 3, "structure_in_HSE06": {"point_group_within_0.04_Å": "3m", "in_words": "One Fe has 4 C at 1.94 to 1.95 Å, and lies on a site of Si, which in the perfect crystal has 4 neighbours at a mean 1.89 Å. The largest moments, in μB, are 3.13 on Fe and 0.14 on C.", "nearest_atoms_Å": ["Fe 0.00 0.00 0.00", "C 0.00 0.00 1.94", "C -1.57 0.91 -0.69", "C 1.57 0.91 -0.69", "C 0.00 -1.82 -0.69"]}, "Bader_charges_and_volumes_in_HSE06": "Fe +1.17 e and 9.7 Å³; the perfect host's C -2.87 e and 16.3 Å³; the perfect host's Si +2.87 e and 4.3 Å³", "elastic_dipole_eV": {"HSE06": [1.7, 1.7, 5.9, 0.0, 0.0, 0.0], "DD-r²SCAN": [1.8, 1.8, 6.0, 0.0, 0.0, 0.0], "r²SCAN": [1.0, 1.0, 5.0, 0.0, 0.0, 0.0]}, "relaxation_volume_Å3": {"HSE06": 2.1, "DD-r²SCAN": 2.2, "r²SCAN": 1.7}, "relaxation_volume_with_the_Fermi_level_at_the_conduction_band_Å3": {"HSE06": 2.5, "DD-r²SCAN": 2.7, "r²SCAN": 2.0}, "slopes_of_the_formation_energy": {"meV_per_%_of_biaxial_strain": {"(0 0 1)": {"HSE06": -22, "DD-r²SCAN": -25, "r²SCAN": -11}}, "meV_per_%_of_strain_under_uniaxial_stress": {"[1 0 0], [1 1 0], [0 1 0]": {"HSE06": -9, "DD-r²SCAN": -10, "r²SCAN": -4}}}}, {"charge": 0, "net_spin_μB": 4, "structure_in_HSE06": {"point_group_within_0.04_Å": "m", "in_words": "One Fe has 4 C at 1.97 to 1.98 Å, and lies on a site of Si, which in the perfect crystal has 4 neighbours at a mean 1.89 Å. The largest moments, in μB, are 3.49 on Fe, 0.14 on C and 0.13 on C.", "nearest_atoms_Å": ["Fe 0.00 0.00 0.00", "C -1.62 0.89 -0.68", "C -0.04 -1.85 -0.68", "C 1.61 0.93 -0.66", "C 0.00 0.00 1.98"]}, "Bader_charges_and_volumes_in_HSE06": "Fe +1.23 e and 9.7 Å³", "elastic_dipole_eV": {"HSE06": [5.5, 1.3, 7.4, 0.1, 0.2, 3.6], "DD-r²SCAN": [7.4, 0.0, 7.5, -0.6, 0.0, 0.0], "r²SCAN": [7.0, -1.2, 6.2, 1.7, 0.0, 0.0]}, "relaxation_volume_Å3": {"HSE06": 3.3, "DD-r²SCAN": 3.4, "r²SCAN": 2.8}, "slopes_of_the_formation_energy": {"meV_per_%_of_biaxial_strain": {"(0 0 1)": {"HSE06": -53, "DD-r²SCAN": -60, "r²SCAN": -47}}, "meV_per_%_of_strain_under_uniaxial_stress": {"[1 0 0]": {"HSE06": -46, "DD-r²SCAN": -68, "r²SCAN": -68}, "[1 1 0]": {"HSE06": -46, "DD-r²SCAN": -2, "r²SCAN": 6}, "[0 1 0]": {"HSE06": 29, "DD-r²SCAN": -2, "r²SCAN": 6}}}}, {"charge": -1, "net_spin_μB": 5, "structure_in_HSE06": {"point_group_within_0.04_Å": "3m", "in_words": "One Fe has 4 C at 2.00 Å, and lies on a site of Si, which in the perfect crystal has 4 neighbours at a mean 1.89 Å. The largest moments, in μB, are 3.84 on Fe, 0.13 on C, 0.13 on C and 0.13 on C.", "nearest_atoms_Å": ["Fe 0.00 0.00 0.00", "C 1.63 -0.94 -0.67", "C 0.00 1.89 -0.67", "C -1.63 -0.94 -0.67", "C 0.00 0.00 2.00"]}, "Bader_charges_and_volumes_in_HSE06": "Fe +1.28 e and 9.8 Å³", "elastic_dipole_eV": {"HSE06": [5.5, 5.5, 9.5, 0.0, 0.0, 0.0], "DD-r²SCAN": [5.7, 5.7, 9.7, 0.0, 0.0, 0.0], "r²SCAN": [4.7, 4.7, 8.9, 0.0, 0.0, 0.0]}, "relaxation_volume_Å3": {"HSE06": 4.7, "DD-r²SCAN": 4.8, "r²SCAN": 4.3}, "relaxation_volume_with_the_Fermi_level_at_the_conduction_band_Å3": {"HSE06": 4.4, "DD-r²SCAN": 4.3, "r²SCAN": 4.0}, "slopes_of_the_formation_energy": {"meV_per_%_of_biaxial_strain": {"(0 0 1)": {"HSE06": -92, "DD-r²SCAN": -95, "r²SCAN": -79}}, "meV_per_%_of_strain_under_uniaxial_stress": {"[1 0 0], [1 1 0], [0 1 0]": {"HSE06": -36, "DD-r²SCAN": -38, "r²SCAN": -32}}}}], "levels": [{"transition": "(+1/0)", "above_the_valence_band_eV": {"HSE06": 0.54, "DD-r²SCAN": 0.68, "r²SCAN": 0.47}, "growth_of_its_distance_from_the_valence_band_meV_per_GPa": {"HSE06": 7, "DD-r²SCAN": 7, "r²SCAN": 7}, "growth_of_its_distance_from_the_conduction_band_meV_per_GPa": {"HSE06": -5, "DD-r²SCAN": -4, "r²SCAN": -5}}, {"transition": "(0/-1)", "above_the_valence_band_eV": {"HSE06": 0.96, "DD-r²SCAN": 1.11, "r²SCAN": 0.9}, "growth_of_its_distance_from_the_valence_band_meV_per_GPa": {"HSE06": 9, "DD-r²SCAN": 9, "r²SCAN": 9}, "growth_of_its_distance_from_the_conduction_band_meV_per_GPa": {"HSE06": -7, "DD-r²SCAN": -6, "r²SCAN": -7}}], "agreement_of_the_methods": "Each of the defect's volumes and slopes has 3 methods. Of the 17 that aren't close to zero, they differ on the sign of 2 (the uniaxial slope for the charge 0 on [1 1 0] and the uniaxial slope for the charge 0 on [0 1 0]), and their range is a median 19% of the largest size. They agree on the order of the charges' volumes.", "series_in_HSE06": {"hydrostatic_pressure": {"volume_change_%": [-1.5, 0.0, 1.5], "pressure_GPa": [3.6, 0.0, -3.38], "band_gap_eV": [3.154, 3.146, 3.137], "charge_+1": {"change_in_formation_energy_meV": [46, 0, -48], "the_same_at_the_conduction_band_meV": [54, 0, -57], "mean_distance_from_Fe_to_its_4_nearest_C_Å": [1.932, 1.945, 1.959]}, "charge_0": {"change_in_formation_energy_meV": [71, 0, -72], "mean_distance_from_Fe_to_its_4_nearest_C_Å": [1.962, 1.974, 1.986]}, "charge_-1": {"change_in_formation_energy_meV": [103, 0, -102], "mean_distance_from_Fe_to_its_4_nearest_C_Å": [1.991, 2.002, 2.013]}, "(+1/0)_above_the_valence_band_eV": [0.563, 0.537, 0.514], "(0/-1)_above_the_valence_band_eV": [0.991, 0.959, 0.928]}, "biaxial_strain_on_(0 0 1)": {"strain_%": [-2.0, -1.0, 0.0, 1.0, 2.0], "stress_GPa": [-13.71, -6.58, 0.0, 6.06, 11.62], "volume_change_per_unit_strain": 1.8, "band_gap_eV": [2.986, 3.073, 3.146, 3.145, 3.042], "rise_of_the_valence_top_beyond_its_mean_slope_meV": [14, 3, 0, 62, 158], "charge_+1": {"change_in_formation_energy_meV": [20, 16, 0, 30, 76], "the_same_at_the_conduction_band_meV": [-140, -56, 0, 29, -28], "mean_distance_from_Fe_to_its_4_nearest_C_Å": [1.912, 1.928, 1.945, 1.963, 1.982]}, "charge_0": {"change_in_formation_energy_meV": [81, 47, 0, -59, -129], "mean_distance_from_Fe_to_its_4_nearest_C_Å": [1.944, 1.959, 1.974, 1.989, 2.005]}, "charge_-1": {"change_in_formation_energy_meV": [154, 85, 0, -157, -353], "mean_distance_from_Fe_to_its_4_nearest_C_Å": [1.975, 1.989, 2.002, 2.016, 2.029]}, "(+1/0)_above_the_valence_band_eV": [0.598, 0.568, 0.537, 0.448, 0.332], "(0/-1)_above_the_valence_band_eV": [1.032, 0.997, 0.959, 0.861, 0.736]}, "uniaxial_stress_along_[1 0 0]_unless_another_is_named": {"strain_%": [-1.0, 0.0, 1.0], "stress_GPa": [-5.12, 0.0, 4.87], "volume_change_per_unit_strain": 0.71, "band_gap_eV": [3.04, 3.146, 3.068], "rise_of_the_valence_top_beyond_its_mean_slope_meV": [55, 0, 50], "charge_+1": {"change_in_formation_energy_meV": [57, 0, 34], "the_same_at_the_conduction_band_meV": [-49, 0, -44], "mean_distance_from_Fe_to_its_4_nearest_C_Å": [1.939, 1.945, 1.953]}, "charge_0": {"direction": ["[0 1 0]", null, "[1 0 0]"], "change_in_formation_energy_meV": [-35, 0, -72], "mean_distance_from_Fe_to_its_4_nearest_C_Å": [1.967, 1.974, 1.98]}, "charge_-1": {"change_in_formation_energy_meV": [-21, 0, -88], "mean_distance_from_Fe_to_its_4_nearest_C_Å": [1.997, 2.002, 2.007]}, "(+1/0)_above_the_valence_band_eV": [0.446, 0.537, 0.432], "(0/-1)_above_the_valence_band_eV": [0.973, 0.959, 0.943]}}, "run_times": ["HSE06 relaxation and search for lower states of the perfect supercell, in the DFT code (400 atoms): 36 s on one H200.", "HSE06 relaxation and search for lower states, in the DFT code, 4 runs (400 atoms): 32 to 57 s each on one H200.", "HSE06 relaxations and searches for lower states under strain of the perfect supercell, in the DFT code, 4 runs (400 atoms): 63 to 113 s each on one H200.", "HSE06 relaxations and searches for lower states under strain, in the DFT code, 3 runs (400 atoms): 185 to 321 s each on one H200.", "DD-r²SCAN relaxation and search for lower states of the perfect supercell, in the DFT code (400 atoms): 55 s on one H200.", "DD-r²SCAN relaxation and search for lower states, in the DFT code, 3 runs (400 atoms): 52 to 143 s each on one H200.", "r²SCAN relaxation and search for lower states of the perfect supercell, in the DFT code (400 atoms): 135 s on 16 vCPUs (AMD EPYC).", "r²SCAN relaxation and search for lower states, in the DFT code, 3 runs (400 atoms): 204 to 1,192 s each on 16 vCPUs (AMD EPYC, Intel Xeon)."]}